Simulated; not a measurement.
{"formula": "Sc2PtGa", "space_group": "P2_1/m", "property": "orbital make-up of the electronic states", "method": {"name": "r²SCAN, with Löwdin's projections of the states", "program": "our DFT code", "known_error": "In our tests on 61 crystals, our DFT code and VASP agreed within 0.05 eV on a centre and 1 point on a share nine times in ten, but another choice of orbitals often changes a share by 10 to 60% of itself, and typically moves a centre by 0.1 eV, or by 0.3 for an early metal's d and 0.7 for a metal's p."}, "notes": ["Our DFT code projects the states on free atoms' orbitals, made orthogonal by Löwdin's method, and our own script averages over energy, so counts and shares are approximate.", "A shell's centre is the mean energy of the middle 80% of its filled states, over all its element's atoms, and its marks are the means around their 10% and 90% points. Its count includes its share of the bonds, so a formally empty shell has one too.", "Energies are from the Fermi level, and states are counted down to −12 eV, or −17 for Sc 3d, Ga 4s and Ga 4p. A shell may have gaps between its marks, so its centre is a mean and needn't be a level. Weight in a distant band can pull a mark far out, and the centre too.", "Densities of states are of both spins, and are converged to about 5%, except beside narrow peaks and in dips. Those at the Fermi level are averaged over about 0.1 eV, so beside a steep edge they take in its tail.", "The rest of the states lies in shells that aren't named, such as most elements' outer s, or in no orbital, as between the atoms. Most metals' empty p shells aren't projected on, so their neighbours' counts and shares take in part of that weight.", "The d shell of Sc is wide enough to take in part of the neighbours' states, so its weight in the filled states and at the Fermi level can be too high.", "These states are calculated without spin–orbit coupling, which would split Pt 5d."], "caution": "The crystal's structure or ground state is in some doubt; see the notes after the results.", "structure": {"cell": {"a": 5.622, "b": 4.43, "c": 6.662, "beta": 115.18}, "sites": [["Sc", "2e", 0.1774, 0.25, 0.4098], ["Sc", "2e", 0.2417, 0.25, 0.9066], ["Pt", "2e", 0.6426, 0.25, 0.3099], ["Ga", "2e", 0.6829, 0.25, 0.7875]], "relaxed_in": "r²SCAN", "starting_structure": "a guess, made by putting other elements into another crystal's structure, and relaxing or resizing it with learned potentials"}, "values": {"filled_shells": {"Sc 3d": {"electrons_per_atom": 1.8, "centre_eV": -2.09, "lower_mark_eV": -5.0, "upper_mark_eV": -0.3}, "Pt 5d": {"electrons_per_atom": 8.9, "centre_eV": -3.77, "lower_mark_eV": -4.5, "upper_mark_eV": -2.7}, "Ga 4s": {"electrons_per_atom": 1.3, "centre_eV": -6.42, "lower_mark_eV": -8.1, "upper_mark_eV": -2.3}, "Ga 4p": {"electrons_per_atom": 2.7, "centre_eV": -2.3, "lower_mark_eV": -5.1, "upper_mark_eV": -0.4}}, "states_at_the_fermi_level_per_eV_per_atom": 0.42, "mean_states_per_eV_per_atom_in_ranges_from_the_fermi_level": {"−1.5 to 0 eV": 0.66, "−0.3 to 0 eV": 0.52, "0 to 0.3 eV": 0.38, "0 to 1.5 eV": 0.71}, "shares_at_the_fermi_level_percent": {"Sc 3d": 57, "Ga 4p": 23, "Pt 5d": 7, "Ga 4s": 1, "the rest": 12}, "states_at_the_fermi_level_per_eV_per_atom_of_its_element": {"Sc 3d": 0.48, "Pt 5d": 0.12, "Ga 4s": 0.019, "Ga 4p": 0.39}}, "ground_state": {"method": "r²SCAN", "program": "our DFT code", "energy_above_hull_meV_per_atom": 0, "magnetic_order": "none"}, "notes_on_the_results": {"notes": ["Within 1.5 eV of the Fermi level the density of states, per eV and atom and averaged over about 0.1 eV, is highest (1.31) at the upper end of that range. Within 1.5 eV of the Fermi level it is lowest (0.33) at +0.30 eV.", "The remaining notes are on the crystal's structure and ground state.", "Learned potentials relaxed some other structures of this formula and put them higher, and DFT didn't calculate them, so one may still be lower."]}, "run_times": {"this_property": ["Our DFT code, r²SCAN single point with density of states (8 atoms, 336 k-points, 2,145-point k-mesh for the density of states): 31 s on 16 vCPUs (AMD EPYC)."]}}